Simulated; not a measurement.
{"material": "P6₃/mmc C(0001) on R-3m Ba₃Nb₂O₈(0001)", "family": "metals on semiconductors and insulators", "design": {"substrate": "Ba3Nb2O8", "film": "C P6_3/mmc", "fit": 1}, "method": "One abrupt interface between two stoichiometric slabs in vacuum, at 0 K, with the film strained to the substrate. Indices are on the axes of each space group's standard setting. Each crystal was relaxed beforehand in r²SCAN+rVV10 in VASP. The learned potential PET-MAD ranked its faces and endings, and with D3 chose the arrangement, and but for magnetic metals and some other magnets set the film's thinning and inner displacements and each slab's far face, which DFT holds as they are. r²SCAN+rVV10 in our DFT code (PAW, 480 eV, dipole correction) relaxed up to 6 Å on each side of the interface, and the same atoms of each slab alone, for up to three pairs of endings. The values are those of the pair with the highest work of separation less the cost of its two cuts, which is the potential's less what the bare slabs gain in DFT. Band edges are those of the unstrained bulk crystals in HSE06, plus any spin–orbit shift from r²SCAN in VASP, lined up by the atoms' potentials in each slab's middle, and followed to the interface along any field there.", "check_against_measurements": {"summary": "The barriers were compared with published measurements on 249 pairs, whatever face was measured and with a pair's two barriers related by its measured gap, and were 0.45 eV off for electrons and 0.53 for holes (root mean square), with the largest misses on wide gaps. Their differences between two substrates under one metal beat predicting none, though for electrons only narrowly without the gaps of over 5 eV, but those between two metals on one substrate didn't: they were 0.44 eV off against 0.38, though 70% of those measured at 0.2 eV or more had the right sign. The works were compared with those of 62 pairs, mostly from liquid drops on ceramics or glass and then raised by 28% (the median by which the solid metals' calculated surface energies exceed their liquids' measured surface tensions), and were 0.76 J/m² too high on average, most of all on nitrides, SiC and diamond, and their differences were worse than predicting none (1.04 against 0.54 J/m²). The dipole is unchecked. Where two metals' barriers were calculated to differ by 0.65 eV or more, the measured difference was typically a third of that, so a ranking of metals is the calculation's, and may not hold in real contacts. The 25 electron barriers that were calculated at 0.6 eV or less, with 1.5 eV or more for holes, were 0.5 eV too low on average. About a fifth of the library was added after this comparison: most of its magnets, ordered alloys and semimetals, every crystal of over 24 atoms, and those with Pr, Nd or a noble gas. Eleven electron barriers with those metals, seven of them Cr's, were then 0.77 eV off, or 0.43 without Cr on BN, which was 2.2 eV too low. Three more were stopped unfinished.", "properties": {"electron barrier": {"bar": "missed, with an error in a change of substrate of 0.63 eV, against a bar of 0.40 and 1.31 for predicting no change", "least_change_taken_as_resolved": "0.65 eV"}, "hole barrier": {"bar": "missed, with an error in a change of substrate of 0.80 eV, against a bar of 0.40 and 1.71 for predicting no change", "least_change_taken_as_resolved": "0.8 eV"}}, "failed": {"a barrier's change between two metals on one substrate": "an error of 0.44 eV, against a bar of 0.40 and 0.38 for predicting no change", "work of separation": "an error in a change of 1.04 J/m², against a bar of 0.45 and 0.54 for predicting no change"}}, "known_limit": "Against measurements of liquid metals on crystals with a gap, this method's works of separation did worse than predicting no change. They are those of ideal, clean faces, and can be many times the measured ones, above all on diamond, SiC and nitrides. Our DFT code often warns that a k-mesh, which is shifted off Γ, lacks the crystal's symmetry. For 107 bulk crystals with that warning, the HSE06 gaps were within 0.1 eV of VASP's. Its effect on the slabs is untested.", "warnings": ["Nothing tests how far the two crystals would react in time, or whether this interface could be grown. Other faces, endings or oxygen contents can give very different values."], "caution": "Some of these results are doubtful; see the notes after them.", "substrate": {"formula": "Ba3Nb2O8", "space_group": "R-3m", "lattice_lengths_A": [6.006, 6.006, 21.349], "face": "(0001)", "cells_in_the_ending": 1, "outer_planes_before_relaxing": "Ba, O₃ at 0.7 Å, Nb at 1.3 Å, O at 2.6 Å", "on_the_relaxed_bare_face": "each element's outermost atom lies at a depth of 0.0 Å for Ba, 0.5 Å for O and 1.2 Å for Nb", "hse06_gap_eV": 6.19, "r2scan_rvv10_gap_without_spin_orbit_coupling_eV": 5.24, "spin_orbit_coupling_included": true, "bare_ionisation_energy_eV": 5.41, "bare_electron_affinity_eV": -0.78}, "film": {"formula": "C", "space_group": "P6_3/mmc", "lattice_lengths_A": [2.456, 2.456, 6.64], "face": "(0001)", "cells_in_the_ending": 1, "outer_planes_before_relaxing": "C₂, C₂ at 3.3 Å", "note": "The lattice lengths are the unstrained crystal's, and the bare levels the strained film's.", "bare_work_function_eV": 4.04}, "fit": "19 cells of C(0001) on 3 of Ba₃Nb₂O₈(0001), with [8-1-70] along [10-10], in 93.7 Å² and 269 atoms; the film is strained by −2.8% and −2.8% in the plane and −0.6% along its normal", "values": {"electron_barrier_eV": 4.7, "hole_barrier_eV": 1.49, "work_of_separation_J_per_m2": 0.32, "shortest_distance_across_A": 3.21, "interface_dipole_eV": 0.12}, "standard_errors": {"electron_barrier_eV": 0.16, "hole_barrier_eV": 0.16, "interface_dipole_eV": 0.16}, "definitions": {"electron_barrier_eV": "The substrate's conduction edge less the Fermi level.", "hole_barrier_eV": "The Fermi level less the substrate's valence edge.", "work_of_separation_J_per_m2": "The energy to part the interface into two relaxed slabs, with the film still strained.", "shortest_distance_across_A": "The shortest distance between an atom of the substrate and one of the film.", "interface_dipole_eV": "How far joining raises the film's levels against the substrate's, from where a common vacuum level puts them.", "standard_errors": "Rough allowances for tied endings, a field in a slab, charge in r²SCAN's bands or a semimetal's gap on the k-mesh. They aren't statistical, and leave out the method's own error."}, "search": ["the learned potential PET-MAD, with D3's dispersion, relaxed 32 placings, and has a work of separation of 0.23 J/m² for this one", "Ba₃Nb₂O₈ ends, before relaxing and in one cell of its face, in Ba, O₃ at 0.7 Å, Nb at 1.3 Å, O at 2.6 Å", "C ends, before relaxing and in one cell of its face, in C₂, C₂ at 3.3 Å"], "other_endings": [], "bonding": "shortest distance across 3.21 Å (C–Ba, the film's atom first); contacts within 1.17 times their covalent radii and 0.7 Å of both atoms' shortest: C–Ba 9.6 per nm² at 3.21–3.40 Å", "structure": {"cell_A": [[0.0, 10.403, 0.0], [-9.009, -5.201, 0.0], [0.0, 0.0, 48.0]], "symbols": "Ba O O O Nb O Ba O Nb O O O Ba Ba O O O Nb O Ba O Nb O O O Ba Ba O O O Nb O Ba O Nb O O O Ba Ba O O O Nb O Ba O Nb O O O Ba Ba O O O Nb O Ba O Nb O O O Ba Ba O O O Nb O Ba O Nb O O O Ba Ba O O O Nb O Ba O Nb O O O Ba Ba O O O Nb O Ba O Nb O O O Ba Ba O O O Nb O Ba O Nb O O O Ba C C C C C C C C C C C C C C C C C C C C C C C C C C C C C C C C C C C C C C C C C C C C C C C C C C C C C C C C C C C C C C C C C C C C C C C C C C C C C C C C C C C C C C C C C C C C C C C C C C C C C C C C C C C C C C C C C C C C C C C C C C C C C C C C C C C C C C C C C C C C C C C C C C C C C C C C", "substrate_atoms": 117, "positions_from_the_learned_potential_A": [[-3.01, 5.2, 7.38], [-7.34, 2.22, 7.97], [-4.26, 2.94, 7.98], [-6.42, 5.25, 7.96], [-3.0, 1.73, 8.59], [-2.99, 5.19, 9.81], [-6.01, 3.48, 10.03], [-3.0, 1.7, 10.44], [-9.01, -5.2, 11.66], [-4.51, 4.33, 12.27], [-7.5, 4.33, 12.27], [-6.01, 1.74, 12.27], [-3.0, 1.73, 12.97], [-6.01, 3.47, 14.37], [-4.5, 0.87, 15.06], [-1.51, 0.87, 15.06], [-3.0, 3.46, 15.06], [-9.01, 5.2, 15.69], [-6.01, 3.47, 16.93], [-3.0, 1.73, 17.23], [-6.01, 0.0, 17.53], [-6.01, 3.47, 18.77], [-1.51, 2.6, 19.39], [-4.5, 2.6, 19.39], [-3.0, 0.01, 19.39], [-6.01, 0.0, 20.09], [-3.0, 1.73, 21.48], [-4.5, 4.34, 22.18], [-7.51, 4.34, 22.18], [-6.01, 1.73, 22.18], [-6.0, 3.47, 22.8], [-2.97, 1.57, 24.02], [-6.06, 0.08, 24.45], [-5.93, 3.39, 24.64], [-3.02, 1.72, 25.87], [-4.68, 1.25, 26.53], [-1.77, 0.56, 26.56], [-2.6, 3.44, 26.42], [-6.03, 3.46, 27.08], [-6.01, -0.0, 7.38], [-1.33, 2.22, 7.97], [-7.26, -2.26, 7.98], [-0.41, 5.25, 7.96], [-6.01, 6.93, 8.59], [-6.0, -0.01, 9.81], [-0.01, 3.48, 10.03], [-6.0, 6.9, 10.44], [-3.0, 5.2, 11.66], [-7.51, -0.87, 12.27], [-1.5, 4.33, 12.27], [-9.01, -3.46, 12.27], [-6.01, 6.94, 12.97], [-0.0, 3.47, 14.37], [-7.5, 6.07, 15.06], [-4.51, 6.07, 15.06], [-6.01, -1.74, 15.06], [-3.0, 5.2, 15.69], [-0.0, 3.47, 16.93], [-6.01, 6.94, 17.23], [-9.01, 5.2, 17.53], [-9.01, -1.73, 18.77], [-4.51, 7.8, 19.39], [-7.5, -2.6, 19.39], [-6.01, 5.21, 19.39], [-9.01, 5.2, 20.09], [-6.01, 6.94, 21.48], [-7.5, -0.86, 22.18], [-1.51, 4.34, 22.18], [-9.01, -3.48, 22.18], [-9.01, -1.73, 22.8], [-5.98, 6.73, 24.02], [-0.05, 0.06, 24.45], [-8.94, -1.8, 24.63], [-6.04, -3.49, 25.87], [-7.7, -3.95, 26.51], [-4.78, 5.78, 26.59], [-5.64, -1.76, 26.39], [-0.02, 3.49, 27.07], [-0.0, -0.0, 7.38], [-4.34, 7.42, 7.97], [-1.26, 8.14, 7.98], [-3.41, 0.05, 7.96], [-0.0, 6.93, 8.59], [-9.0, 5.19, 9.81], [-3.01, -1.72, 10.03], [-9.0, 1.7, 10.44], [-6.01, 0.0, 11.66], [-1.51, 9.53, 12.27], [-4.5, -0.87, 12.27], [-3.0, 6.94, 12.27], [-9.01, 1.73, 12.97], [-3.0, 8.67, 14.37], [-1.5, 6.07, 15.06], [-7.51, 0.87, 15.06], [-9.01, 3.46, 15.06], [-6.01, -0.0, 15.69], [-3.0, 8.67, 16.93], [-9.01, 1.73, 17.23], [-3.0, 5.2, 17.53], [-3.0, 8.67, 18.77], [-7.51, 2.6, 19.39], [-1.5, 7.8, 19.39], [-9.01, 0.01, 19.39], [-3.0, 5.2, 20.09], [-0.0, 6.94, 21.48], [-1.5, 9.54, 22.18], [-4.51, -0.86, 22.18], [-3.0, 6.93, 22.18], [-3.0, 8.67, 22.79], [-8.96, 1.6, 24.02], [-3.06, 5.27, 24.46], [-2.94, 8.58, 24.62], [-0.01, 6.94, 25.87], [-1.67, 6.46, 26.51], [-7.76, 0.59, 26.57], [-8.6, 3.45, 26.43], [-3.07, -1.74, 27.06], [-3.62, 5.12, 40.62], [-4.73, 4.3, 40.62], [-3.6, 5.13, 37.1], [-4.87, 5.67, 37.1], [-3.68, 5.13, 33.64], [-4.78, 4.31, 33.69], [-3.71, 5.12, 30.24], [-4.97, 5.67, 30.32], [-4.1, -1.17, 40.62], [-5.2, -2.0, 40.62], [-4.08, -1.17, 37.1], [-5.34, -0.62, 37.1], [-4.15, -1.17, 33.57], [-5.26, -1.99, 33.68], [-4.19, -1.18, 30.14], [-5.45, -0.63, 30.28], [-5.05, 7.04, 40.62], [-6.15, 6.22, 40.62], [-5.03, 7.04, 37.1], [-6.29, -2.81, 37.1], [-5.1, 7.05, 33.69], [-6.21, 6.22, 33.73], [-5.13, 7.04, 30.3], [-6.4, -2.82, 30.39], [-5.99, 4.85, 40.62], [-7.1, 4.03, 40.62], [-5.97, 4.85, 37.1], [-7.24, 5.4, 37.1], [-6.05, 4.85, 33.71], [-7.16, 4.03, 33.65], [-6.08, 4.85, 30.38], [-7.35, 5.4, 30.33], [-4.57, 2.93, 40.62], [-5.68, 2.11, 40.62], [-4.55, 2.94, 37.1], [-5.82, 3.48, 37.1], [-4.63, 2.94, 33.65], [-5.74, 2.12, 33.68], [-4.65, 2.93, 30.3], [-5.92, 3.47, 30.37], [-5.52, 0.74, 40.62], [-6.63, -0.08, 40.62], [-5.5, 0.75, 37.1], [-6.77, 1.29, 37.1], [-5.57, 0.75, 33.68], [-6.68, -0.08, 33.73], [-5.6, 0.74, 30.29], [-6.87, 1.28, 30.33], [-6.47, -1.45, 40.62], [-7.57, -2.27, 40.62], [-6.45, -1.44, 37.1], [-7.71, -0.9, 37.1], [-6.52, -1.44, 33.75], [-7.63, -2.26, 33.75], [-6.55, -1.45, 30.39], [-7.82, -0.9, 30.4], [-7.42, -3.64, 40.62], [-8.52, -4.46, 40.62], [-7.4, -3.63, 37.1], [-8.66, -3.09, 37.1], [-7.47, -3.63, 33.73], [-8.57, -4.46, 33.62], [-7.51, -3.64, 30.37], [-8.77, -3.09, 30.33], [-8.36, 4.58, 40.62], [-0.46, 8.96, 40.62], [-8.35, 4.58, 37.1], [-0.6, -0.07, 37.1], [-8.42, 4.58, 33.59], [-0.51, 8.95, 33.48], [-8.45, 4.57, 30.17], [-0.7, -0.08, 30.07], [-0.3, 7.59, 40.62], [-1.41, 6.77, 40.62], [-0.28, 7.59, 37.1], [-1.55, 8.14, 37.1], [-0.36, 7.59, 33.53], [-1.47, 6.77, 33.53], [-0.39, 7.58, 30.08], [-1.65, 8.13, 29.99], [-6.94, 2.66, 40.62], [-8.05, 1.84, 40.62], [-6.92, 2.66, 37.1], [-8.19, 3.21, 37.1], [-7.0, 2.67, 33.67], [-8.1, 1.84, 33.63], [-7.03, 2.65, 30.3], [-8.29, 3.2, 30.17], [-7.89, 0.47, 40.62], [-9.0, -0.35, 40.62], [-7.87, 0.47, 37.1], [-0.13, 6.22, 37.1], [-7.94, 0.47, 33.7], [-0.05, 4.86, 33.68], [-7.98, 0.47, 30.32], [-0.24, 6.21, 30.19], [-8.84, -1.72, 40.62], [-0.94, 2.66, 40.62], [-8.82, -1.72, 37.1], [-1.08, 4.03, 37.1], [-8.9, -1.72, 33.7], [-0.99, 2.66, 33.63], [-8.93, -1.72, 30.39], [-1.19, 4.03, 30.28], [-0.78, 1.29, 40.62], [-1.88, 0.47, 40.62], [-0.76, 1.29, 37.1], [-2.02, 1.84, 37.1], [-0.83, 1.3, 33.57], [-1.93, 0.47, 33.48], [-0.86, 1.29, 30.16], [-2.13, 1.84, 30.16], [-1.73, -0.9, 40.62], [-2.83, 8.68, 40.62], [-1.71, -0.9, 37.1], [-2.97, -0.35, 37.1], [-1.77, -0.9, 33.44], [-2.89, 8.69, 33.47], [-1.81, -0.9, 29.98], [-3.08, -0.35, 30.04], [-2.67, 7.31, 40.62], [-3.78, 6.49, 40.62], [-2.66, 7.32, 37.1], [-3.92, 7.86, 37.1], [-2.73, 7.32, 33.52], [-3.83, 6.5, 33.62], [-2.77, 7.31, 30.06], [-4.03, 7.86, 30.15], [-1.25, 5.4, 40.62], [-2.36, 4.58, 40.62], [-1.23, 5.4, 37.1], [-2.5, 5.95, 37.1], [-1.31, 5.4, 33.6], [-2.41, 4.58, 33.62], [-1.34, 5.39, 30.19], [-2.6, 5.94, 30.14], [-2.2, 3.21, 40.62], [-3.31, 2.39, 40.62], [-2.18, 3.21, 37.1], [-3.45, 3.76, 37.1], [-2.25, 3.21, 33.61], [-3.36, 2.39, 33.6], [-2.29, 3.2, 30.23], [-3.55, 3.75, 30.26], [-3.15, 1.02, 40.62], [-4.25, 0.2, 40.62], [-3.13, 1.02, 37.1], [-4.39, 1.57, 37.1], [-3.2, 1.02, 33.53], [-4.31, 0.2, 33.59], [-3.24, 1.01, 30.11], [-4.5, 1.56, 30.23]], "relaxed_positions_A": [[-3.01, 5.2, 7.38], [-7.34, 2.22, 7.97], [-4.26, 2.94, 7.98], [-6.42, 5.25, 7.96], [-3.0, 1.73, 8.59], [-2.99, 5.19, 9.81], [-6.01, 3.48, 10.03], [-3.0, 1.7, 10.44], [-9.01, -5.2, 11.66], [-4.51, 4.33, 12.27], [-7.5, 4.33, 12.27], [-6.01, 1.74, 12.27], [-3.0, 1.73, 12.97], [-6.01, 3.47, 14.37], [-4.5, 0.87, 15.06], [-1.51, 0.87, 15.06], [-3.0, 3.46, 15.06], [-9.01, 5.2, 15.69], [-6.01, 3.47, 16.93], [-3.0, 1.73, 17.23], [-6.01, 0.0, 17.53], [-6.01, 3.47, 18.77], [-1.51, 2.6, 19.39], [-4.5, 2.6, 19.39], [-3.0, 0.01, 19.39], [-6.01, 0.0, 20.09], [-3.0, 1.73, 21.48], [-4.5, 4.34, 22.18], [-7.51, 4.34, 22.18], [-6.01, 1.73, 22.18], [-6.0, 3.47, 22.79], [-2.93, 1.38, 24.07], [-6.11, 0.14, 24.42], [-5.9, 3.29, 24.62], [-3.04, 1.7, 25.89], [-4.69, 1.23, 26.57], [-1.78, 0.62, 26.68], [-2.65, 3.46, 26.34], [-6.08, 3.46, 27.04], [-6.01, -0.0, 7.38], [-1.33, 2.22, 7.97], [-7.26, -2.26, 7.98], [-0.41, 5.25, 7.96], [-6.01, 6.93, 8.59], [-6.0, -0.01, 9.81], [-0.01, 3.48, 10.03], [-6.0, 6.9, 10.44], [-3.0, 5.2, 11.66], [-7.51, -0.87, 12.27], [-1.5, 4.33, 12.27], [-9.01, -3.46, 12.27], [-6.01, 6.94, 12.97], [0.0, 3.47, 14.37], [-7.5, 6.07, 15.06], [-4.51, 6.07, 15.06], [-6.01, -1.74, 15.06], [-3.0, 5.2, 15.69], [0.0, 3.47, 16.93], [-6.01, 6.94, 17.23], [-9.01, 5.2, 17.53], [-9.01, -1.73, 18.77], [-4.51, 7.8, 19.39], [-7.5, -2.6, 19.39], [-6.01, 5.21, 19.39], [-9.01, 5.2, 20.09], [-6.01, 6.94, 21.48], [-7.5, -0.86, 22.18], [-1.51, 4.34, 22.18], [-9.01, -3.48, 22.18], [-9.01, -1.73, 22.79], [-6.02, 6.56, 24.06], [-0.09, 0.15, 24.42], [-8.91, -1.9, 24.62], [-6.07, -3.5, 25.89], [-7.71, -3.95, 26.6], [-4.79, 5.82, 26.65], [-5.65, -1.75, 26.31], [-0.09, 3.48, 27.05], [-0.0, -0.0, 7.38], [-4.34, 7.42, 7.97], [-1.26, 8.14, 7.98], [-3.41, 0.05, 7.96], [-0.0, 6.93, 8.59], [-9.0, 5.19, 9.81], [-3.01, -1.72, 10.03], [-9.0, 1.7, 10.44], [-6.01, 0.0, 11.66], [-1.51, 9.53, 12.27], [-4.5, -0.87, 12.27], [-3.0, 6.94, 12.27], [-9.01, 1.73, 12.97], [-3.0, 8.67, 14.37], [-1.5, 6.07, 15.06], [-7.51, 0.87, 15.06], [-9.01, 3.46, 15.06], [-6.01, 0.0, 15.69], [-3.0, 8.67, 16.93], [-9.01, 1.73, 17.23], [-3.0, 5.2, 17.53], [-3.0, 8.67, 18.77], [-7.51, 2.6, 19.39], [-1.5, 7.8, 19.39], [-9.01, 0.01, 19.39], [-3.0, 5.2, 20.09], [0.0, 6.94, 21.48], [-1.5, 9.54, 22.18], [-4.51, -0.86, 22.18], [-3.0, 6.93, 22.18], [-3.0, 8.67, 22.79], [-8.94, 1.37, 24.07], [-3.09, 5.33, 24.42], [-2.9, 8.49, 24.62], [-0.04, 6.91, 25.89], [-1.68, 6.44, 26.57], [-7.78, 0.63, 26.68], [-8.64, 3.46, 26.32], [-3.1, -1.74, 27.02], [-3.79, 5.11, 40.38], [-4.9, 4.28, 40.37], [-3.77, 5.11, 36.86], [-5.04, 5.66, 36.86], [-3.68, 5.12, 33.53], [-4.79, 4.3, 33.54], [-3.71, 5.13, 30.2], [-4.97, 5.67, 30.2], [-4.27, -1.19, 40.38], [-5.37, -2.01, 40.37], [-4.25, -1.19, 36.86], [-5.51, -0.64, 36.86], [-4.15, -1.18, 33.49], [-5.26, -2.0, 33.52], [-4.18, -1.17, 30.15], [-5.45, -0.62, 30.21], [-5.22, 7.02, 40.38], [-6.32, 6.2, 40.37], [-5.2, 7.03, 36.86], [-6.46, -2.83, 36.86], [-5.1, 7.03, 33.52], [-6.21, 6.21, 33.52], [-5.13, 7.04, 30.18], [-6.39, -2.81, 30.21], [-6.16, 4.83, 40.38], [-7.27, 4.01, 40.37], [-6.15, 4.84, 36.86], [-7.41, 5.38, 36.86], [-6.05, 4.84, 33.52], [-7.16, 4.02, 33.5], [-6.08, 4.86, 30.21], [-7.35, 5.4, 30.13], [-4.74, 2.92, 40.38], [-5.85, 2.09, 40.37], [-4.72, 2.92, 36.86], [-5.99, 3.47, 36.86], [-4.63, 2.93, 33.55], [-5.74, 2.11, 33.55], [-4.66, 2.94, 30.24], [-5.92, 3.49, 30.25], [-5.69, 0.72, 40.38], [-6.8, -0.1, 40.37], [-5.67, 0.73, 36.86], [-6.94, 1.28, 36.86], [-5.58, 0.74, 33.55], [-6.68, -0.08, 33.56], [-5.6, 0.75, 30.23], [-6.87, 1.29, 30.23], [-6.64, -1.46, 40.38], [-7.74, -2.29, 40.37], [-6.62, -1.46, 36.86], [-7.88, -0.91, 36.86], [-6.52, -1.46, 33.55], [-7.63, -2.27, 33.54], [-6.55, -1.44, 30.24], [-7.82, -0.9, 30.26], [-7.59, -3.66, 40.38], [-8.69, -4.48, 40.37], [-7.57, -3.65, 36.86], [-8.83, -3.1, 36.86], [-7.47, -3.64, 33.52], [-8.58, -4.46, 33.48], [-7.5, -3.63, 30.16], [-8.77, -3.09, 30.17], [-8.54, 4.56, 40.38], [-0.63, 8.94, 40.37], [-8.52, 4.56, 36.86], [-0.77, -0.09, 36.86], [-8.42, 4.57, 33.46], [-0.52, 8.95, 33.43], [-8.45, 4.58, 30.05], [-0.7, -0.08, 30.01], [-0.47, 7.57, 40.38], [-1.58, 6.75, 40.37], [-0.46, 7.57, 36.86], [-1.72, 8.12, 36.86], [-0.36, 7.58, 33.47], [-1.47, 6.76, 33.48], [-0.39, 7.59, 30.06], [-1.65, 8.13, 30.04], [-7.11, 2.64, 40.38], [-8.22, 1.82, 40.37], [-7.09, 2.65, 36.86], [-8.36, 3.19, 36.86], [-7.0, 2.65, 33.53], [-8.11, 1.83, 33.51], [-7.03, 2.66, 30.2], [-8.29, 3.2, 30.09], [-8.06, 0.45, 40.38], [-9.17, -0.37, 40.37], [-8.04, 0.46, 36.86], [-0.3, 6.2, 36.86], [-7.95, 0.46, 33.55], [-0.04, 4.85, 33.55], [-7.98, 0.47, 30.23], [-0.23, 6.22, 30.16], [-9.01, -1.74, 40.38], [-1.11, 2.64, 40.37], [-8.99, -1.73, 36.86], [-1.25, 4.01, 36.86], [-8.9, -1.73, 33.55], [-0.99, 2.66, 33.52], [-8.93, -1.72, 30.25], [-1.19, 4.03, 30.22], [-0.95, 1.27, 40.38], [-2.05, 0.45, 40.37], [-0.93, 1.28, 36.86], [-2.19, 1.82, 36.86], [-0.84, 1.29, 33.48], [-1.94, 0.47, 33.46], [-0.86, 1.29, 30.08], [-2.13, 1.84, 30.13], [-1.9, -0.92, 40.38], [-3.0, 8.66, 40.37], [-1.88, -0.91, 36.86], [-3.14, -0.37, 36.86], [-1.78, -0.9, 33.43], [-2.89, 8.68, 33.45], [-1.81, -0.89, 30.02], [-3.08, -0.35, 30.08], [-2.85, 7.3, 40.38], [-3.95, 6.47, 40.37], [-2.83, 7.3, 36.86], [-4.09, 7.85, 36.86], [-2.73, 7.31, 33.47], [-3.84, 6.49, 33.51], [-2.76, 7.31, 30.1], [-4.03, 7.86, 30.14], [-1.42, 5.38, 40.38], [-2.53, 4.56, 40.37], [-1.4, 5.38, 36.86], [-2.67, 5.93, 36.86], [-1.31, 5.39, 33.52], [-2.41, 4.57, 33.54], [-1.34, 5.4, 30.18], [-2.6, 5.94, 30.15], [-2.37, 3.19, 40.38], [-3.48, 2.37, 40.37], [-2.35, 3.19, 36.86], [-3.62, 3.74, 36.86], [-2.26, 3.2, 33.54], [-3.36, 2.38, 33.53], [-2.29, 3.21, 30.19], [-3.55, 3.76, 30.21], [-3.32, 1.0, 40.38], [-4.43, 0.18, 40.37], [-3.3, 1.0, 36.86], [-4.57, 1.55, 36.86], [-3.21, 1.01, 33.5], [-4.31, 0.19, 33.51], [-3.24, 1.02, 30.12], [-4.5, 1.57, 30.21]], "largest_force_eV_per_A": 0.234}, "notes_on_the_results": {"warnings": ["C has few states at its Fermi level, which its faces, strain or doping can therefore move, and it's calculated without spin–orbit coupling. On this k-mesh its slab shows a gap of 0.31 eV, within which that level is unsure, and the standard errors allow half of it."]}, "run_times": ["structure search with the learned potential PET-MAD and D3 (269 atoms): 1,150 s on 16 vCPUs (AMD EPYC).", "r²SCAN+rVV10 potentials and edges of a bulk crystal in our DFT code (13 atoms): 6 s on 16 vCPUs (AMD EPYC).", "HSE06 band edges of a bulk crystal in our DFT code (13 atoms): 11 s on 16 vCPUs (AMD EPYC).", "r²SCAN+rVV10 relaxation of a slab in our DFT code, 3 runs (117 to 269 atoms): 169 to 1,356 s each on 16 vCPUs (Intel Xeon).", "r²SCAN+rVV10 single point of a slab in our DFT code (269 atoms): 311 s on 60 vCPUs (Intel Xeon).", "r²SCAN+rVV10 single point of a slab in our DFT code, 2 runs (117 to 152 atoms): 79 to 118 s each on 16 vCPUs (AMD EPYC, Intel Xeon)."]}